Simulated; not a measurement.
{"property": "ideal shear strength", "host": "Mo3Si", "host_structure": "Cr3Si-type", "load": "shear on (0 1 1) along [1 0 0]", "series": ["Ideal strengths of Cr3Si-type Mo3Si", "The ideal strength of Cr3Si-type crystals in shear on (0 1 1) along [1 0 0]"], "definition": "The crystal's (0 1 1) planes, whose normal is z, are sheared evenly towards [1 0 0], which is x, with its atoms and the other five stresses relaxed. The ideal strength is the first peak of the true stress against the engineering strain, along a path that keeps the cell's periodicity and the symmetry that the load leaves. It is an upper bound for a crystal with no defects, and real ones usually fail far below it.", "method": "r²SCAN, PBEsol and RPBE each relaxed the crystal and followed its own path, in VASP 6.6.1 (a patched build), in a cell of 8 atoms with 686 k-points and Methfessel–Paxton smearing of 0.2 eV. All values are from plane waves to 600 eV and the PAW datasets Mo_sv_GW and Si. Stresses were corrected for the basis's Pulay stress. An optimiser of ours relaxed whatever the load's symmetry leaves free, until what was left should change the stress by about 1% or 0.02 GPa, though a point, even the peak, can be some 6% high where the crystal is about to give way. The highest point was then nudged, within that symmetry, and relaxed again more tightly. A fall of under 2% or 0.12 GPa isn't counted as a peak. The peak is the highest calculated point, so its strain can be off by half a step, and its stress can be about 2% low. The runs had no spin, and at the highest stress a start from parallel moments found no lower state. r²SCAN's path was tested near its highest stress, and further back if it was unstable there. The test took the phonons by finite displacements (Phonopy), at the 2 wavevectors of a supercell of 16 atoms with 192 k-points, and long waves in every direction from the elastic constants under that stress. It misses instabilities at other wavevectors, and any that has healed by that strain. Wavevectors are in the conventional cell's reciprocal vectors. A long wave's stiffness isn't given where a phonon at Γ is imaginary. There is no spin–orbit coupling, zero-point motion or temperature.", "known_errors": "On the cases calculated so far, the main method missed its check against published measurements, most of them taken from abstracts or at second hand: a crystal's lowest limit in shear differed from the stress at an indenter's first pop-in by 38% (1.9 GPa) at the median of 22 crystals, and was the higher in 12, and the order was right in 83% of the pairs whose measurements differ by over 30%. In a sample of cases, a finer k-mesh with less smearing moved most peaks by under 1%, but several metals' by up to 7%. Where a curve pauses, the mesh can also decide whether that pause counts as the first peak, and so change the value severalfold. Single points in a second code, our DFT code, on the same structures gave most peak stresses within 2%, and all over 1 GPa within 6%. A metal's first slope is less certain than its peak. ", "peak_stress_GPa": {"r2SCAN": 24.2, "PBEsol": 23.5, "RPBE": 21.1}, "agreement": "The methods span 3.1 GPa, or 14% of their mean size.", "strain_at_the_peak_percent": {"r2SCAN": 29.7, "PBEsol": 28.0, "RPBE": 28.0}, "how_the_path_ends": {"r2SCAN, PBEsol and RPBE": "The stress passes through a smooth peak."}, "earlier_instability": "In r²SCAN the path becomes unstable at about 27.0% strain and 23.8 GPa, which is 98% of its highest stress, by a soft phonon at Γ. Beyond that the crystal would leave this path. It may fail there, or turn into a less symmetric form that carries more, which wasn't followed.", "peak_stress_over_modulus_under_this_load_r2SCAN": 0.203, "unstrained_crystal": {"space_group": "Pm-3n (223)", "conventional_cell_to_which_the_indices_refer": {"r2SCAN": {"a_ang": 4.885}, "PBEsol": {"a_ang": 4.863}, "RPBE": {"a_ang": 4.927}}, "modulus_under_this_load_from_the_elastic_constants_r2SCAN_GPa": 119, "the_same_from_a_parabola_through_the_path's_first_three_points_r2SCAN_GPa": 120, "structure_r2SCAN": {"cell_ang": [[4.885, 0.0, 0.0], [0.0, 3.454, 3.454], [0.0, -3.454, 3.454]], "atoms_ang": ["Mo 1.221 -1.727 1.727", "Mo 3.664 -1.727 1.727", "Mo 2.442 0.864 0.864", "Mo 2.442 2.591 2.591", "Mo 0.000 0.864 2.591", "Mo 0.000 -0.864 4.318", "Si 0.000 0.000 0.000", "Si 2.442 0.000 3.454"]}}, "path_r2SCAN": {"columns": ["strain_percent", "stress_GPa", "energy_meV_per_atom", "volume_change_percent", "strain_along_z_percent", "the_Mo–Si_bond_that_stretches_most_ang"], "rows": ["0.0 | 0.0 | 0.0 | 0.0 | 0.0 | 2.731", "1.4 | 1.67 | 1.1 | 0.0 | 0.0 | 2.742", "3.5 | 4.18 | 6.6 | 0.0 | 0.0 | 2.761", "7.0 | 8.29 | 26.4 | 0.2 | 0.2 | 2.793", "10.5 | 12.2 | 59.1 | 0.4 | 0.4 | 2.826", "14.0 | 15.8 | 103.6 | 0.7 | 0.7 | 2.861", "17.5 | 18.9 | 158.6 | 1.2 | 1.1 | 2.899", "21.0 | 21.4 | 222.2 | 1.7 | 1.5 | 2.939", "24.5 | 23.1 | 292.0 | 2.3 | 2.0 | 2.978", "28.0 | 24.1 | 365.7 | 3.0 | 2.6 | 3.017", "29.7 | 24.2 | 401.9 | 3.3 | 3.1 | 3.035", "31.5 | 24.1 | 440.7 | 3.7 | 3.5 | 3.055", "35.0 | 23.0 | 513.1 | 4.5 | 4.7 | 3.091"]}, "tests_of_stability_r2SCAN": {"columns": ["strain_percent", "lowest_phonon", "stiffness_of_the_softest_long_wave_GPa"], "rows": ["17.5 | 3.31 THz at Γ | 73.0", "24.5 | 1.84 THz at Γ | 31.6", "28.0 | 1.18i THz at Γ | –"]}, "path_PBEsol_strain_percent_and_stress_GPa": "0.0 0.0; 1.4 1.63; 3.5 4.07; 7.0 8.12; 10.5 12.0; 14.0 15.6; 17.5 18.6; 21.0 21.0; 24.5 22.7; 28.0 23.5; 31.5 23.4; 35.0 22.4", "path_RPBE_strain_percent_and_stress_GPa": "0.0 0.0; 1.4 1.49; 3.5 3.74; 7.0 7.42; 10.5 10.9; 14.0 14.1; 17.5 16.8; 21.0 19.0; 24.5 20.4; 28.0 21.1; 31.5 20.9; 35.0 20.0", "at_the_highest_stress_r2SCAN": {"space_group": "C2/c (15)", "stresses_xx_yy_zz_yz_xz_xy_GPa_tension_positive": [-0.02, -0.01, -0.02, 0.0, 24.2, 0.0], "bonds_in_the_cell_with_their_lengths_unstrained_and_here_ang": ["4 Mo–Si: 2.73 to 3.04", "4 Mo–Si: 2.73 to 3.02", "4 Mo–Si: 2.73 to 2.89", "2 Mo–Mo: 2.44 to 2.52", "2 Mo–Mo: 2.44 to 2.51", "2 Mo–Mo: 2.44 to 2.48", "4 Mo–Si: 2.73 to 2.73", "4 Mo–Si: 2.73 to 2.56", "4 Mo–Si: 2.73 to 2.52"], "new_neighbours_ang": ["2 Mo–Mo: 2.69"], "structure": {"cell_ang": [[4.959, 0.0, 0.0], [1.025, 3.409, 3.561], [1.025, -3.409, 3.561]], "atoms_ang": ["Mo 1.752 -1.723 1.781", "Mo 4.232 -1.685 1.781", "Mo 2.764 0.842 0.895", "Mo 3.221 2.567 2.666", "Mo 0.741 0.842 2.666", "Mo 1.309 -0.842 4.457", "Si 0.000 0.000 0.000", "Si 3.505 0.000 3.561"]}}, "run_times": ["r²SCAN relaxation of the crystal, in VASP (8 atoms): 330 s on 32 vCPUs (AMD EPYC).", "r²SCAN relaxations along the path, in VASP, 2 runs (8 atoms): 1,110 to 1,282 s each on 32 vCPUs (AMD EPYC).", "r²SCAN single point at the peak, and a trial of moments, in VASP (8 atoms): 618 s on 32 vCPUs (AMD EPYC).", "r²SCAN phonons and stiffness of the unstrained crystal, in VASP (32 atoms): 2,490 s on 32 vCPUs (AMD EPYC).", "r²SCAN phonons and stiffness of the strained crystal, in VASP, 3 runs (16 atoms): 8,906 to 9,733 s each on 32 vCPUs (AMD EPYC).", "PBEsol relaxation of the crystal, in VASP (8 atoms): 71 s on 32 vCPUs (AMD EPYC).", "PBEsol relaxations along the path, in VASP (8 atoms): 1,038 s on 32 vCPUs (AMD EPYC).", "RPBE relaxation of the crystal, in VASP (8 atoms): 46 s on 32 vCPUs (AMD EPYC).", "RPBE relaxations along the path, in VASP (8 atoms): 1,322 s on 32 vCPUs (AMD EPYC)."]}